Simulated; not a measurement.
{"formula": "RbCuF3", "space_group": "P4/mbm", "property": "band gap", "method": {"name": "HSE06, without phonons or spin–orbit coupling", "program": "dft", "known_error": "In our tests on 44 magnetic insulators of 3d metals, HSE06 missed the measured gap, mostly an edge of absorption, by 0.7 eV on average, and was usually too wide."}, "notes": ["Whether the gap is direct is judged in the zone of the magnetic cell, which is twice as large as the crystal's primitive cell and folds its bands.", "Excitations within a partly filled d shell can absorb light far below this gap.", "The remaining notes are on the crystal's structure and ground state.", "r²SCAN can choose the wrong magnetic order, or give one to a crystal that really has none."], "values": {"band_gap_eV": 4.62, "gap_type": "indirect, but nearly direct", "least_direct_gap_eV": 4.64, "sizes_of_the_largest_moments_within_atomic_spheres_μB": {"Cu": 0.81}}, "structure": {"cell": {"a": 6.008, "c": 3.932}, "sites": [["Rb", "2a", 0, 0, 0], ["Cu", "2c", 0, 0.5, 0.5], ["F", "2d", 0, 0.5, 0], ["F", "4h", 0.2209, 0.7209, 0.5]], "relaxed_in": "r²SCAN", "starting_structure": "a guess, made by putting other elements into another crystal's structure, and relaxing or resizing it with learned potentials"}, "ground_state": {"method": "r²SCAN", "program": "dft", "energy_above_hull_meV_per_atom": 0, "band_gap_eV": 1.51, "magnetic_order": "antiferromagnetic"}, "run_times": {"this_property": ["HSE06 single point with band energies (20 atoms, 32 k-points, bands at 3 k-points, spin-polarised): 51 s on 16 vCPUs (Intel Xeon)."]}}